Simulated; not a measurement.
{"formula": "Ni3Ge2", "space_group": "Pnma", "property": "plasma frequency and Fermi velocity", "method": {"name": "r²SCAN", "program": "The DFT code and BoltzTraP2 26.3.1", "known_error": "In our tests on 28 metals, its plasma frequencies missed the measured ones by 13% in the median and were mostly too high, most of all in the magnets Fe and FeSn, at 1.7 and 2.6 times the measured."}, "notes": ["BoltzTraP2 interpolated the bands from 2506 irreducible k-points. The sums over the Fermi surface are at 300 K, without spin–orbit coupling. The plasma frequency is Drude's, unscreened. All electrons are taken to have one mean free path λ, which isn't calculated. Correlations that make electrons heavier are left out."], "caution": "The crystal's structure or ground state is in some doubt; see the notes after the results.", "values": {"plasma_frequency_eV": 3.62, "rms_fermi_velocity_1e5_m_per_s": 3.35, "resistivity_times_mean_free_path_1e-16_ohm_m2": 13.9, "lowest_plasma_frequency_eV": 2.71, "highest_plasma_frequency_eV": 4.58, "resistivity_times_mean_free_path_along_best_axis_1e-16_ohm_m2": 9.65, "resistivity_times_mean_free_path_along_worst_axis_1e-16_ohm_m2": 21.3}, "structure": {"cell": {"a": 6.616, "b": 4.932, "c": 7.658}, "sites": [["Ni", "4c", 0.0902, 0.25, 0.1316], ["Ni", "8d", 0.2472, 0.0004, 0.8796], ["Ge", "4c", 0.4067, 0.25, 0.6368], ["Ge", "4c", 0.4394, 0.25, 0.0941]], "relaxed_in": "r²SCAN", "starting_structure": "a guess, made by putting other elements into another crystal's structure, and relaxing or resizing it with learned potentials"}, "ground_state": {"method": "r²SCAN", "program": "dft", "energy_above_hull_meV_per_atom": 0, "magnetic_order": "none"}, "notes_on_the_results": {"notes": ["The plasma frequency is 4.58 eV along a, 3.33 along b and 2.71 along c, with a root mean square of 3.62. On their own k-mesh, these sums have 0.56 states per eV and atom at the Fermi level.", "The resistivity times λ is 9.65 × 10⁻¹⁶ Ω m² along a, 15.3 along b and 21.3 along c, with a harmonic mean of 13.9.", "The remaining notes are on the crystal's structure and ground state.", "Learned potentials relaxed some other structures of this formula and put them higher, and DFT didn't calculate them, so one may still be lower."]}, "run_times": {"this_property": ["r²SCAN single point with band energies, 13 runs (20 atoms, 200 k-points): from 17 s (bands at 60 k-points) to 59 s (bands at 490 k-points) on 16 vCPUs, summing to 9.1 min.", "BoltzTraP2, band interpolation and Boltzmann transport, 5 runs (20 atoms, 8 bands): from 3 s (60 irreducible k-points) to 31 s (2,506 irreducible k-points) on 4 vCPUs (Intel Xeon), summing to 47 s.", "Together these used 2.5 vCPU-hours."]}}